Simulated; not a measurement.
{"property": "nucleation of a metal on a surface: a small cluster, flat against heaped", "metal": "Mn", "atoms": 3, "substrate": "monolayer MoTe₂", "series": ["Mn clusters on monolayer MoTe₂, by the number of atoms", "Clusters of 3 atoms on monolayer MoTe₂, by the metal", "Clusters of 3 Mn atoms, by the substrate"], "slab": "It's one free-standing layer. Its cell has 48 atoms.", "method": "Plane-wave PAW DFT, with a dipole correction, a 2×2 k-mesh and 0.03 eV of Gaussian smearing, from which the energies are extrapolated to none. r²SCAN+rVV10 (cutoff 510 eV) chose the structures. PBEsol (420 eV) and rev-vdW-DF2 (420 eV) relaxed those again wherever they give a value, with no wider search. Each of these has its own lattice constant. In the DFT code each final energy had a search for lower electronic states with collinear spins, which doesn't try every magnetic order. There is no spin–orbit, zero-point or thermal term, and no vibrations were calculated. The free atom is in each method's lowest state, which needn't be the real atom's.", "search": "The learned potentials PET-MAD-S v1.6.0 and PET-OMat-S v1.0.0 (with D3) and a third one relaxed 434 random, grown and altered starts, some of them as deep as the lone adatom, and any that split or came within 4.3 Å of its periodic image was dropped. r²SCAN+rVV10 at 450 eV on a 1×1 k-mesh shifted off Γ began to relax 22 of their low structures, and went on with 8, of which 4 had the full settings. A potential also chose some of the relaxations' steps, but every structure here ends on DFT's own forces (at most 0.06 eV/Å, or 0.08 in the other relaxed methods).", "definitions": "A cluster is heaped if an atom sits on top of others, or stands over 1.2 Å above one and clearly further from the slab, so an upright one counts. Any other is called flat, and can be tilted, puckered or even three-dimensional. Either may be a saddle. One under which a bond of the slab has parted counts apart, as reacted. Reactions, alloying and defects weren't searched for. But for their difference, the energies are of the lower of flat and heaped, and a positive binding is a gain.", "known_errors": "This method missed our own marks against measurements. In r²SCAN+rVV10, dimers' binding on metals had a median error of 47% (0.09 eV; always guessing the measured median gives 34%), too strong in 6 of 14, with the right sign in 10 of 11 changes over 0.1 eV. Lone atoms' binding, nearly all on metals, had a median error of 26% (0.53 eV; always guessing the measured median gives 15%), too strong in 21 of 26, with the right sign in 48 of 62 changes over 0.1 eV. Whether the flat cluster of six is the lower gave the observed wetting in 50 of 59 pairs, and wrongly said 'wets' in 9 and 'does not wet' in 0, while guessing that metals alone are wetted gets 50. No nitride, silica or passivated face was among these. A search of twice the effort from another seed, on 25 random pairs of this sort, ended over 0.1 eV lower for 8 of 129 structures and as much higher for 1 (by at most 1.2 eV, or 11% of that one's binding against free atoms). It found 6 forms that the first hadn't, and missed 3. With a denser mesh (and a metal one layer thicker) or a wider sheet, the binding per atom of 12 clusters of four against free atoms moved by at most 0.09 eV (2%). Heaped less flat moved by at most 0.11 eV (10% of its mean size), but for one case whose new search missed the lowest heap, by 2.0 eV.", "doubts": ["Some of these results are doubtful; see the notes after them."], "note": "Its heaped form reaches 4.3 Å deeper than the flat one, into the surface or a hollow of it, and so isn't a mound on top.", "energies_eV": {"heaped less flat, for the whole cluster (positive if flat is lower)": {"r²SCAN+rVV10": 0.61, "PBEsol": -1.55, "rev-vdW-DF2": -1.39}, "binding per atom, against lone adatoms": {"r²SCAN+rVV10": -1.0, "PBEsol": -1.05, "rev-vdW-DF2": -1.03}, "binding of the last atom, against a lone adatom": {"r²SCAN+rVV10": -1.54}, "binding per atom, against free atoms": {"r²SCAN+rVV10": 1.42, "PBEsol": 2.33, "rev-vdW-DF2": 1.81}}, "agreement_on_the_sign": {"heaped less flat, for the whole cluster (positive if flat is lower)": "the methods disagree", "binding per atom, against lone adatoms": "all 3 methods agree"}, "changes_of_form": ["The methods' values for the flat cluster are of unlike magnetic states, whose atoms' moments sum to 14.2 μB in r²SCAN+rVV10, 3.4 μB in PBEsol and 13.3 μB in rev-vdW-DF2."], "reacted_over_the_lowest_intact_in_r²SCAN+rVV10_eV": -3.62, "structures_in_r²SCAN+rVV10": {"surface_cell_ang": [[14.16, 0.0], [7.08, 12.26]], "flat": {"shape": "planar", "raised_atoms": 0, "distances_between_neighbours_ang": [2.81, 2.81, 2.81], "each_atom's_nearest_in_the_slab_ang": ["Te 2.80, Te 3.10, Te 3.10", "Te 2.80, Te 3.10, Te 3.11", "Te 2.80, Te 3.10, Te 3.11"], "heights_over_the_clean_slab's_highest_atom_but_H_ang": [2.14, 2.14, 2.14], "largest_move_of_a_slab_atom_but_H_ang": 0.14, "bader_charge_e": 0.95, "atoms'_Hirshfeld_moments_muB": [4.7, 4.7, 4.7], "moment_of_the_cell_muB": 15.0, "highest_filled_and_lowest_empty_level_on_the_mesh_from_the_vacuum_eV": [-4.25, -3.66], "binding_within_the_cluster_lifted_off_and_frozen_eV": 1.97, "binding_of_that_frozen_cluster_to_the_slab_eV": 2.29, "distance_to_its_periodic_image_ang": 11.3, "atoms_from_its_middle_ang": ["Mn -1.40 -0.81 0.00", "Mn 1.40 -0.81 0.00", "Mn 0.00 1.62 0.00"], "nearest_slab_atoms_ang": ["Te 0.00 0.00 -2.28", "Te -1.76 3.07 -2.11", "Te 1.77 -3.06 -2.11", "Te -3.53 -0.01 -2.11", "Te -1.77 -3.06 -2.11", "Te 1.76 3.07 -2.11", "Te 3.54 -0.01 -2.11"]}, "heaped": {"shape": "planar", "raised_atoms": 1, "distances_between_neighbours_ang": [2.1, 2.38], "each_atom's_nearest_in_the_slab_ang": ["Mo 2.43, Mo 2.44, Mo 2.45, Te 2.51, Te 2.53, Te 2.56", "Te 2.40, Te 2.46, Te 2.47", "Te 2.50, Te 2.57, Te 2.60, Mo 2.78"], "heights_over_the_clean_slab's_highest_atom_but_H_ang": [-2.13, -0.03, 1.03], "largest_move_of_a_slab_atom_but_H_ang": 0.66, "bader_charge_e": 1.02, "atoms'_Hirshfeld_moments_muB": [-2.2, 2.3, 3.6], "moment_of_the_cell_muB": 3.0, "highest_filled_and_lowest_empty_level_on_the_mesh_from_the_vacuum_eV": [-4.07, -3.77], "binding_within_the_cluster_lifted_off_and_frozen_eV": 0.77, "binding_of_that_frozen_cluster_to_the_slab_eV": 2.88, "distance_to_its_periodic_image_ang": 12.4, "atoms_from_its_middle_ang": ["Mn -0.04 0.70 -1.76", "Mn 0.01 0.72 0.35", "Mn 0.03 -1.42 1.41"], "nearest_slab_atoms_ang": ["Te -0.03 3.11 0.43", "Mo -2.09 1.94 -1.38", "Mo -0.07 -1.71 -1.35", "Mo 2.04 1.94 -1.38", "Te -2.21 -0.28 0.71", "Te 2.23 -0.24 0.81", "Te -0.04 -3.74 0.48", "Te 1.82 -0.36 -3.08", "Te -1.88 -0.34 -3.14", "Te -0.02 2.85 -3.16"]}, "reacted": {"shape": "planar", "distances_between_neighbours_ang": [2.57, 2.59, 2.64], "each_atom's_nearest_in_the_slab_ang": ["Mo 2.51, Te 2.54, Te 2.62, Te 2.68, Mo 2.69", "Mo 2.48, Te 2.57, Mo 2.60, Te 2.64, Te 2.68, Te 2.83", "Mo 2.47, Te 2.57, Te 2.59, Te 2.67, Mo 2.68, Te 2.83"], "heights_over_the_clean_slab's_highest_atom_but_H_ang": [-0.42, -0.55, -0.5], "slab_bonds_parted": {"Mo–Te": 3}, "largest_move_of_a_slab_atom_but_H_ang": 1.66, "bader_charge_e": 1.4, "atoms'_Hirshfeld_moments_muB": [3.2, 3.1, -2.9], "moment_of_the_cell_muB": 3.0, "highest_filled_and_lowest_empty_level_on_the_mesh_from_the_vacuum_eV": [-4.72, -4.23], "distance_to_its_periodic_image_ang": 11.5, "atoms_from_its_middle_ang": ["Mn 1.28 0.79 0.07", "Mn 0.00 -1.52 -0.06", "Mn -1.28 0.73 -0.01"], "nearest_slab_atoms_ang": ["Mo -0.22 2.54 -1.32", "Mo -2.12 -1.44 -1.34", "Mo 2.26 -1.09 -1.28", "Te 1.80 3.24 0.50", "Te 1.85 -3.19 0.53", "Te -3.68 -0.03 0.50", "Te -0.07 -0.06 2.14", "Te -1.89 3.24 0.67", "Te -1.91 -3.26 0.64", "Te 3.76 -0.01 0.69", "Te -0.03 0.01 -2.44", "Mo -0.15 -4.13 -1.28", "Mo 3.61 1.93 -1.26", "Mo -3.51 2.16 -1.28"]}}, "lone_adatom": {"binding_against_the_free_atom_eV": {"r²SCAN+rVV10": 2.42, "PBEsol": 3.38, "rev-vdW-DF2": 2.84}, "in_r²SCAN+rVV10": {"each_atom's_nearest_in_the_slab_ang": ["Mo 2.40, Mo 2.40, Mo 2.40, Te 2.70, Te 2.70, Te 2.70"], "heights_over_the_clean_slab's_highest_atom_but_H_ang": [-1.79], "largest_move_of_a_slab_atom_but_H_ang": 0.35, "bader_charge_e": 0.43, "atoms'_Hirshfeld_moments_muB": [2.6], "moment_of_the_cell_muB": 3.0, "highest_filled_and_lowest_empty_level_on_the_mesh_from_the_vacuum_eV": [-4.53, -3.94]}}, "free_atom's_unpaired_electrons": {"r²SCAN+rVV10": 5.0, "PBEsol": 5.0, "rev-vdW-DF2": 5.0, "HSE06+D3(BJ)": 5.0}, "clean_slab_in_r²SCAN+rVV10": {"band_edges_from_the_vacuum_on_a_3x3_mesh_through_Gamma_eV": [-5.07, -3.9]}, "other_runs": "Those of the lone adatom, the clean slab and the other references are in this pair's record of two atoms, and each smaller cluster's in its own.", "notes_on_the_results": {"doubts": ["The lone adatom lies 1.8 Å below the slab's highest atom but H, and so in the surface or a hollow of it.", "An atom of the flat cluster of 2 lies 1.3 Å below the slab's highest atom but H, and so in the surface or a hollow of it.", "An atom of the heaped cluster of 2 lies 2.9 Å below the slab's highest atom but H, and so in the surface or a hollow of it.", "An atom of the heaped cluster lies 2.1 Å below the slab's highest atom but H, and so in the surface or a hollow of it.", "In r²SCAN+rVV10 the lone adatom has sunk into the surface, while 3 of the 3 atoms of the cluster that the energies use lie over 1.5 Å higher. So its bindings against lone adatoms include the cost of bringing those up, and don't say how atoms bind when they meet on top of the surface.", "With 2 and 3 Mn a reacted structure lies lower in r²SCAN+rVV10, so the intact ones that the energies use are only metastable."]}, "run_times": ["relaxations with a learned potential, and not DFT, 4 runs (51 atoms): 1 to 9 s each on one shared H100.", "search for a cluster's structures on the learned potential PET-MAD-S v1.6.0 (51 atoms): 326 s on 8 vCPUs (Intel Xeon).", "search for a cluster's structures on the learned potential PET-OMat-S v1.0.0 (51 atoms): 207 s on 8 vCPUs (AMD EPYC).", "r²SCAN+rVV10 points of a first look at a cluster, in the DFT code, 8 runs (51 atoms): 14 to 23 s each on one H100.", "r²SCAN+rVV10 points of a first look at a cluster (first steps chosen on PET-MAD-S v1.6.0, corrected to them), in the DFT code, 7 runs (51 atoms): 22 to 31 s each on one H100.", "r²SCAN+rVV10 points of a first look at a cluster (first steps chosen on PET-OMat-S v1.0.0, corrected to them), in the DFT code, 7 runs (51 atoms): 21 to 28 s each on one H100.", "r²SCAN+rVV10 points that relax a cluster, in the DFT code, 2 runs (51 atoms): 10 to 21 s each on one H100.", "r²SCAN+rVV10 points that relax a cluster (first steps chosen on PET-OMat-S v1.0.0, corrected to them), in the DFT code, 6 runs (51 atoms): 17 to 73 s each on one H100.", "r²SCAN+rVV10 points that relax a cluster, with the search for lower states (first steps chosen on PET-OMat-S v1.0.0, corrected to them), in the DFT code, 3 runs (51 atoms): 43 to 78 s each on one H100.", "r²SCAN+rVV10 points that relax a cluster, with the search for lower states, in the DFT code (51 atoms): 36 s on one H100.", "search for a cluster's structures at the lone adatom's depth, on the learned potential PET-MAD-S v1.6.0, 2 runs (51 atoms): 60 to 76 s each on 16 vCPUs (AMD EPYC).", "search for a cluster's structures at the lone adatom's depth, on the learned potential PET-OMat-S v1.0.0, 2 runs (51 atoms): 35 to 38 s each on 16 vCPUs (Intel Xeon).", "PBEsol points that relax a cluster, with the search for lower states (first steps chosen on PET-OMat-S v1.0.0, corrected to them), in the DFT code, 2 runs (51 atoms): 36 to 49 s each on one H100.", "rev-vdW-DF2 points that relax a cluster, with the search for lower states (first steps chosen on PET-OMat-S v1.0.0, corrected to them), in the DFT code, 2 runs (51 atoms): 26 to 38 s each on one H100.", "r²SCAN+rVV10 single points of a cluster lifted off its slab, with the search for lower states, in the DFT code, 2 runs (3 atoms): 14 to 18 s each on one H100."]}